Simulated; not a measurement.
{"film": "amorphous Ga–Zn oxide (Ga:Zn = 5:1)", "defect": "an oxygen vacancy", "series": "Oxygen vacancies in amorphous Ga–Zn oxide (Ga:Zn = 5:1), from site to site", "method": "Plane-wave PAW DFT in our DFT code, at the one k-point (¼, ¼, ¼) and at the film's own fixed lattice. r²SCAN found the structures, with the middle of a smooth cutoff at 330 eV in the searches and then at 540 eV. HSE06, DD-PBE0 and HISS are single points at those structures, at 510 eV. DD-PBE0 has 1/ε∞ = 0.309 of exact exchange, by the film's calculated ε∞, and HISS is a double range-separated hybrid. An even number of electrons was relaxed without spin, and then tested for a lower magnetic state in r²SCAN, but in the hybrids only at saddles with a narrow gap. \"HSE06, relaxed\" is no single point, but has each structure converged again in HSE06. At each charge DFT relaxed starting structures about the site, and for a full shell that stayed there a learned potential proposed more. The lowest form at the site was taken, which needn't be the lowest in the cell. Where hops were searched, it then settled, step by step, into any lower minimum that it reaches with its electrons kept, either over less than 0.2 eV or, if that minimum is no hop away, by a way no higher than its lowest hop. Values are for the settled form unless they say otherwise. A vacancy lies at that O site of the perfect film which is left over when all O are matched to those by the least movement, so it can move while trapped electrons stay on some of the same metals. An ionised one often settles at another site, and its main level then includes that move. Annealing, which wasn't done, would let an ionised one find lower sites and the glass close up further about it, and so raise its levels. A hop moves an O or H by over 1.5 Å to another site, or changes what an H is bonded to. It keeps any trapped electrons at every minimum and saddle on its way, and in r²SCAN has a barrier back of at least 0.15 eV. Its barrier is r²SCAN's highest saddle over the start, with no zero-point energy or correction for images. Where it has several, those within 0.1 eV of that one were tested too, and some lower ones, as where its prefactor is large. Its rate adds the waiting time over any of them that lengthens the wait by a quarter or more in some method. An untested one may still be the slowest. A rate is along that one way, and counts no time in any minimum but the start. A hop's end may fall further. A single hop may be undone, so these aren't the activation energies of diffusion. Climbing-image nudged elastic bands (NEBs) ran towards the likeliest neighbouring minima. A saddle was sought at each hump, and any that converged was relaxed down both sides, until saddles, or NEBs with no hump, joined the two ends, or a few rounds had run. The lowest hops found are given, with each sort of end in turn. Rates are from harmonic transition-state theory with quantum modes and no thermal expansion, times Skodje and Truhlar's tunnelling factor for a parabolic barrier. A prefactor is one saddle's rate divided by exp(−barrier/kT), so it includes the zero-point energy, which the barrier leaves out. Every method's rate has r²SCAN's prefactor, in which any other mode within 15 cm⁻¹ of zero counts as 15. The modes are the whole cell's, at the lower cutoff. Structures and charges are r²SCAN's. In, Ga and Zn count as bonded to O within 2.65, 2.35 and 2.5 Å, and to H within 2.45, 2.2 and 2.25. A bond to O is broken or made if it passes that by 0.15 Å on both sides. Coordinates are in Å from the O, the vacant site, the H or the middle of two H.", "film's_making": "The film is modelled by 8 cubic, periodic and stoichiometric cells of 174 atoms, with no surface and no hydrogen of their own. A learned potential cooled each from a melt, at 10 K/ps from 1,900 to 700 K, at no pressure. r²SCAN relaxed the cells to zero pressure, though a cube keeps a shear stress of about 1 GPa, and aged them: it put a vacancy (neutral, and +2) or a proton at each O, or a hydride beside each metal atom, relaxed, undid that and relaxed again, and kept any form that was over 0.04 eV lower with no O–O or metal–metal bond. A wider search can still find lower ones. A sputtered or ALD film isn't made so, and its structure may differ.", "known_errors": "At 34 sites r²SCAN's search was repeated with twice the effort and another seed. Of their 50 lowest barriers, 37 stayed within 0.05 eV. The rest moved by a median of 24%, and three several-fold, mostly as the defect began in another form. At the full cutoff and with opposite finite differences, 12 hops' r²SCAN prefactors moved by 0.08 of a decade (root mean square; 20%), but the harmonic approximation itself wasn't tested. Converged again in cells eight times as large, in r²SCAN at the lower cutoff, 61 barriers moved by 0.10 eV (root mean square; 12% of their mean), and most where the defect rearranges the film widely. Nine more had saddles whose filled level lay over r²SCAN's conduction edge or within 0.3 eV of it, and at least four of those ionised. Even with their electrons kept at the defect, the nine fell by 25% on average (17% in HSE06 at those structures), and two by over 75%. At the same structures, 31 r²SCAN barriers differed in VASP by 0.05 eV (root mean square; 6%). Against the RPA at the same structures, 36 barriers of defects with H were on average 12% lower in r²SCAN, and 7 to 8% in HSE06 and DD-PBE0, while HISS's scattered by 12%. For 24 of bare vacancies, the root mean square difference was 5% in HSE06 and DD-PBE0, 10% in r²SCAN and 14% in HISS. ", "lab_check": "We found no measured barrier or rate that is known to be this defect's, so these values are unchecked. Models of films' anneals and transistors' drift that were built on like calculations have missed their tests against measurements.", "cell": {"atoms": "Ga60 Zn12 O102", "side_Å": 12.8, "film's_density_g/cm³": 5.2}, "site": "cell 8, site 161 (Ga2Zn), an O that was chosen at random, apart from its cell's others", "charges": [{"charge": "+2", "start": {"vacant_O_site_in_the_perfect_film": {"its_metals_(and_how_many_O_each_has)": "Ga at 1.84 Å (4 O), Ga at 1.86 Å (4 O), Zn at 2.03 Å (4 O)", "Bader_charge_e": -1.32, "electron's_potential_energy_over_the_mean_at_O_eV": 0.01}}, "search": "12 relaxations at neighbouring places, 41 NEBs and 52 saddles", "hops": [{"hop": "the vacancy moves", "saddles_on_the_way": 1, "at_the_highest": "a rearrangement on the way", "film's_change": {"furthest_move": "O by 1.89 Å", "move_over_0.5_Å": "8 O and 1 Ga", "bonds_broken": "3 Ga–O and 1 Zn–O", "bonds_made": "1 Ga–O and 1 Zn–O"}, "saddle": {"its_unstable_mode_moves_most": "O", "moving_O's_metals": "Ga at 1.81 Å (4 O), Ga at 1.87 Å (4 O)", "atoms_within_3.5_Å_of_the_moving_O_xyz": "O 0.00 0.00 0.00; Ga -0.72 0.94 1.38; Ga -0.15 -1.86 0.11; Ga 2.32 -0.45 -0.63; O 1.64 -1.94 0.27; O -2.01 1.95 0.56; O -1.34 -0.07 2.78; O 0.14 -0.68 -3.03; O -0.63 -2.80 -1.42; O 0.41 2.19 2.31; O -0.77 -2.81 1.50; Ga -1.22 2.95 -0.83; O 2.51 0.83 -1.97; Ga -1.43 0.29 -3.09; O 0.43 3.42 -0.28; O -1.44 2.08 -2.42", "imaginary_wavenumber_cm⁻¹": 84}, "end": {"metals_about_the_emptied_site": "Ga3"}, "end_over_the_start_eV": {"r²SCAN": -0.08, "HSE06": -0.11, "DD-PBE0": -0.12, "HISS": -0.17, "HSE06, relaxed": -0.11}, "barrier_eV": {"r²SCAN": 0.34, "HSE06": 0.29, "DD-PBE0": 0.24, "HISS": 0.14, "HSE06, relaxed": 0.3}, "barrier's_range_across_methods": {"eV": 0.21, "percent_of_their_mean": 79}, "zero-point_change_eV": 0.05, "rates": {"100 °C": {"prefactor_THz": 0.49, "log10_of_the_rate_per_second": {"r²SCAN": 7.0, "HSE06": 7.8, "DD-PBE0": 8.4, "HISS": 9.8, "HSE06, relaxed": 7.7}, "range_in_decades": 2.8}, "250 °C": {"prefactor_THz": 0.65, "log10_of_the_rate_per_second": {"r²SCAN": 8.5, "HSE06": 9.0, "DD-PBE0": 9.5, "HISS": 10.5, "HSE06, relaxed": 8.9}, "range_in_decades": 2.0}, "400 °C": {"prefactor_THz": 0.74, "log10_of_the_rate_per_second": {"r²SCAN": 9.3, "HSE06": 9.7, "DD-PBE0": 10.0, "HISS": 10.8, "HSE06, relaxed": 9.6}, "range_in_decades": 1.5}}}, {"hop": "the vacancy moves", "saddles_on_the_way": 2, "at_the_highest": "a rearrangement on the way", "film's_change": {"furthest_move": "O by 4.22 Å", "move_over_0.5_Å": "5 O, 2 Ga and 1 Zn", "bonds_broken": "5 Ga–O", "bonds_made": "4 Ga–O and 1 Zn–O"}, "saddle": {"its_unstable_mode_moves_most": "Ga", "moving_O's_metals": "Ga at 1.78 Å (4 O), Ga at 1.86 Å (5 O)", "atoms_within_3.5_Å_of_the_moving_O_xyz": "O 0.00 0.00 0.00; Ga -0.96 0.69 1.32; Ga 1.65 -0.62 -0.58; O 1.17 -2.35 0.22; O -2.33 1.60 0.49; Ga -0.49 -2.85 0.16; O 2.14 0.60 -2.00; O -0.04 2.13 2.29; O -1.58 -0.36 2.72; Ga -1.56 2.65 -0.88; Ga 1.19 2.83 0.98; O -0.30 -0.92 -3.07; O 0.06 3.23 -0.36; O 2.62 1.75 0.97; O 3.14 -0.92 0.64; O 1.88 -1.87 -2.13", "imaginary_wavenumber_cm⁻¹": 111}, "end": {"metals_about_the_emptied_site": "Ga3"}, "end_over_the_start_eV": {"r²SCAN": -1.78, "HSE06": -1.85, "DD-PBE0": -1.91, "HISS": -2.02, "HSE06, relaxed": -1.85}, "barrier_eV": {"r²SCAN": 0.86, "HSE06": 0.89, "DD-PBE0": 0.87, "HISS": 0.85, "HSE06, relaxed": 0.9}, "barrier's_range_across_methods": {"eV": 0.05, "percent_of_their_mean": 6}, "zero-point_change_eV": 0.01, "rates": {"100 °C": {"prefactor_THz": 4.1, "log10_of_the_rate_per_second": {"r²SCAN": 0.9, "HSE06": 0.6, "DD-PBE0": 0.8, "HISS": 1.1, "HSE06, relaxed": 0.5}, "range_in_decades": 0.7}, "250 °C": {"prefactor_THz": 4.6, "log10_of_the_rate_per_second": {"r²SCAN": 4.3, "HSE06": 4.1, "DD-PBE0": 4.2, "HISS": 4.5, "HSE06, relaxed": 4.0}, "range_in_decades": 0.5}, "400 °C": {"prefactor_THz": 4.8, "log10_of_the_rate_per_second": {"r²SCAN": 6.2, "HSE06": 6.0, "DD-PBE0": 6.1, "HISS": 6.3, "HSE06, relaxed": 6.0}, "range_in_decades": 0.4}}}, {"hop": "the vacancy moves", "saddles_on_the_way": 3, "at_the_highest": "a rearrangement on the way", "film's_change": {"furthest_move": "O by 1.83 Å", "move_over_0.5_Å": "13 O, 1 Zn and 1 Ga", "bonds_broken": "7 Ga–O and 2 Zn–O", "bonds_made": "7 Ga–O and 3 Zn–O"}, "saddle": {"its_unstable_mode_moves_most": "O", "moving_O's_metals": "Ga at 1.81 Å (4 O), Ga at 1.89 Å (5 O)", "atoms_within_3.5_Å_of_the_moving_O_xyz": "O 0.00 0.00 0.00; Ga -1.34 0.09 1.21; Ga 1.65 -0.80 -0.47; Ga -0.75 -2.50 -0.10; O 0.91 -2.47 0.37; Ga 0.95 2.36 0.97; O -2.05 -1.76 0.85; O -2.51 1.27 0.47; O 2.40 1.29 0.89; O 2.11 0.26 -1.99; O -0.08 2.94 -0.40; Ga -1.68 2.29 -0.88; O -0.31 2.00 2.37; O -0.36 -1.27 -3.03; O 3.06 -1.28 0.73; O -1.77 -0.44 2.92; O -1.90 1.49 -2.50; O 1.78 -2.20 -2.04", "imaginary_wavenumber_cm⁻¹": 126}, "end": {"metals_about_the_emptied_site": "Ga2Zn"}, "end_over_the_start_eV": {"r²SCAN": 0.91, "HSE06": 0.94, "DD-PBE0": 0.94, "HISS": 0.91, "HSE06, relaxed": 0.94}, "barrier_eV": {"r²SCAN": 1.16, "HSE06": 1.17, "DD-PBE0": 1.18, "HISS": 1.15, "HSE06, relaxed": 1.18}, "barrier's_range_across_methods": {"eV": 0.03, "percent_of_their_mean": 3}, "zero-point_change_eV": 0.0, "other_saddles_that_slow_it": [{"over_r²SCAN's_highest_eV": {"r²SCAN": -0.09, "HSE06": -0.11, "DD-PBE0": -0.12, "HISS": -0.16}, "imaginary_wavenumber_cm⁻¹": 92, "zero-point_change_eV": 0.02, "prefactor_THz": {"100 °C": 7.4, "250 °C": 9.5, "400 °C": 11.0}}], "rates": {"100 °C": {"prefactor_THz": 51.0, "log10_of_the_rate_per_second": {"r²SCAN": -2.2, "HSE06": -2.2, "DD-PBE0": -2.2, "HISS": -1.8, "HSE06, relaxed": -2.3}, "range_in_decades": 0.5}, "250 °C": {"prefactor_THz": 60.0, "log10_of_the_rate_per_second": {"r²SCAN": 2.3, "HSE06": 2.3, "DD-PBE0": 2.3, "HISS": 2.7, "HSE06, relaxed": 2.2}, "range_in_decades": 0.4}, "400 °C": {"prefactor_THz": 64.0, "log10_of_the_rate_per_second": {"r²SCAN": 4.7, "HSE06": 4.8, "DD-PBE0": 4.8, "HISS": 5.1, "HSE06, relaxed": 4.7}, "range_in_decades": 0.4}}, "notes": ["Its rates count the other saddle given too, while the barrier and the prefactor beside them are those of r²SCAN's highest alone. A height over it is from single points at both saddles, as the search left them, with spin tested only at a narrow gap. Relaxed HSE06 takes HSE06's."]}]}, {"charge": "0", "start": {"vacant_O_site_in_the_perfect_film": {"its_metals_(and_how_many_O_each_has)": "Ga at 1.84 Å (4 O), Ga at 1.86 Å (4 O), Zn at 2.03 Å (4 O)", "Bader_charge_e": -1.32, "electron's_potential_energy_over_the_mean_at_O_eV": 0.01}, "trapped_electrons": {"of_the_highest_filled_level": "Ga with 3 O has 21% (and gains 0.65 e), Ga with 3 O has 19% (and gains 0.58 e)", "closest_of_those_metals": "Ga–Ga at 2.40 Å, against 2.95 in the perfect film"}}, "search": "13 relaxations at neighbouring places, 21 NEBs and 24 saddles", "ionising": "It can give electrons to the conduction band. In r²SCAN the lowest such way found has its top 2.11 eV over the start. That is only an upper bound, and has no rate, since the band lies well over its true edge at this k-point.", "hops": [{"hop": "the vacancy moves", "saddles_on_the_way": 1, "film's_change": {"furthest_move": "O by 2.16 Å", "move_over_0.5_Å": "4 O and 4 Ga", "bonds_broken": "2 Ga–O", "bonds_made": "3 Ga–O"}, "saddle": {"its_unstable_mode_moves_most": "O", "moving_O's_metals": "Ga at 1.86 Å (5 O), Ga at 1.86 Å (3 O), Ga at 2.19 Å (4 O)", "atoms_within_3.5_Å_of_the_moving_O_xyz": "O 0.00 0.00 0.00; Ga 1.21 1.12 -0.86; Ga -1.68 -0.67 -0.41; Ga -1.40 1.60 0.52; O 0.10 2.50 -0.12; O -1.64 -1.79 1.11; O 2.59 0.66 0.45; O 1.55 -0.30 -2.24; Ga 2.38 -1.19 1.01; O -1.38 -1.79 -1.87; O 1.15 -1.57 2.33; O -1.82 1.12 2.32; Ga 0.08 -1.29 -2.92; O 2.42 -2.31 -0.45; O -0.52 0.67 -3.30; Ga -2.39 -0.70 2.34; Zn -0.20 -2.96 1.72", "imaginary_wavenumber_cm⁻¹": 125}, "end": {"trapped_electrons": {"of_the_highest_filled_level": "Ga with 3 O has 24% (and gains 0.72 e), Zn with 3 O has 22% (and gains 0.46 e)", "closest_of_those_metals": "Ga–Zn at 2.40 Å, against 3.29 in the perfect film"}, "metals_about_the_emptied_site": "Ga3"}, "end_over_the_start_eV": {"r²SCAN": 0.3, "HSE06": 0.31, "DD-PBE0": 0.34, "HISS": 0.34, "HSE06, relaxed": 0.31}, "barrier_eV": {"r²SCAN": 0.96, "HSE06": 1.0, "DD-PBE0": 1.06, "HISS": 1.19, "HSE06, relaxed": 1.01}, "barrier's_range_across_methods": {"eV": 0.23, "percent_of_their_mean": 22}, "zero-point_change_eV": -0.04, "rates": {"100 °C": {"prefactor_THz": 27.0, "log10_of_the_rate_per_second": {"r²SCAN": 0.5, "HSE06": -0.1, "DD-PBE0": -0.9, "HISS": -2.6, "HSE06, relaxed": -0.2}, "range_in_decades": 3.1}, "250 °C": {"prefactor_THz": 24.0, "log10_of_the_rate_per_second": {"r²SCAN": 4.2, "HSE06": 3.7, "DD-PBE0": 3.1, "HISS": 1.9, "HSE06, relaxed": 3.7}, "range_in_decades": 2.2}, "400 °C": {"prefactor_THz": 22.0, "log10_of_the_rate_per_second": {"r²SCAN": 6.2, "HSE06": 5.8, "DD-PBE0": 5.4, "HISS": 4.4, "HSE06, relaxed": 5.8}, "range_in_decades": 1.7}}}]}], "note_on_the_runs": "A run of rough relaxations has up to four, with the time of all and the steps of the longest.", "run_times": ["rough r²SCAN relaxations of a search, in our DFT code, 7 runs (173 atoms): 76 to 1,686 s each on 4 vCPUs (AMD EPYC, Intel Xeon).", "rough r²SCAN bands, with their saddles and descents, in our DFT code, 31 runs (173 atoms): 248 to 11,107 s each on 4 vCPUs (AMD EPYC, Intel Xeon).", "rough r²SCAN bands, with their saddles and descents, in our DFT code, 31 runs (173 atoms): 116 to 2,874 s each on 8 vCPUs (AMD EPYC, AMD EPYC 9755, Intel Xeon).", "r²SCAN saddle search and single point, in our DFT code, 4 runs (173 atoms): 13 to 19 s each on one H100.", "single points in HSE06, DD-PBE0, HISS, with the search for lower states, in our DFT code, 8 runs (173 atoms): 36 to 72 s each on one H100.", "HSE06 saddle search and single point, in our DFT code, 4 runs (173 atoms): 24 to 36 s each on one H100.", "r²SCAN relaxation and single point, in our DFT code, 4 runs (173 atoms): 12 to 13 s each on one H100.", "HSE06 relaxation and single point, in our DFT code, 4 runs (173 atoms): 21 to 50 s each on one H100.", "the whole cell's rough r²SCAN force constants, by finite differences, in our DFT code, 7 runs (173 atoms): 162 to 209 s each on one H100.", "r²SCAN saddle search and single point, in our DFT code (173 atoms): 276 s on 8 vCPUs (Intel Xeon).", "single points in r²SCAN, HSE06, DD-PBE0, HISS, with the search for lower states, in our DFT code, 2 runs (173 atoms): 38 to 62 s each on one H100."]}